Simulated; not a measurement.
{"series": "Reactions of TiH3F in the gas: exchange at Ti–F", "what_changes": "the other molecule", "about": "These values are gathered from the members' own records, and the series may have further members that aren't given here. A pair of members is compared in the methods that have both. The methods disagree on it if two put it in opposite orders, each by more than any stated margin, and it's otherwise too close to tell if one is within that margin. Signs are counted likewise. A percentage is null where the mean size is within the margin. Agreement between methods doesn't show that they're right.", "quantities": [{"quantity": "the reaction's enthalpy at 298 K, in kJ/mol", "methods_and_checks": ["Single points in def2-TZVPD in PySCF, on ωB97X-D3(BJ) structures (or in a few cases ωB97X-V's) that the learned potential OrbMol-v2 proposed, with harmonic thermal terms. Each is one reaction of free molecules in the gas, which was listed by rule, and the pair may react faster in another way. Against measurements on small molecules, ωB97M-V missed three of our five marks. Its reaction enthalpies are off by 7 kJ/mol on average (8%) in 27 cases with no transition metal, which passed, and by 20 (24%) in 14 with one, which missed. Its 16 rates of abstraction are off threefold on average, which passed. Its 12 other rates are off twentyfold, and their changes between like cases by 106%, which missed. The worst are its only two of transition metals: Ti(NMe2)4 with NH3 is ten million times too slow, for no known reason, and Fe(CO)4 with H2, which changes spin, 20,000 times too fast. Its 20 activation energies are off by 7 kJ/mol (42%), which missed. In that order CCSD(T), which lacks that Ti case, is off by 6%, 16%, elevenfold, eightfold and 21%. Four more cases have no calculated rate. Nearly all the rates are of silanes and germanes, and none is of Mo, W, Ru, Rh or Ir, nor of an exchange between centres, a silylation, an addition to an oxo or a transfer of O."], "members": [{"member": "TiH3F + AlH3 → TiH4 + AlH2F", "note": "Its own record has doubts.", "ωB97M-V": 55.2, "PW6B95-D3(BJ)": 57.7, "PBE0-D3(BJ)": 62.4, "r²SCAN-D4": 65.5}, {"member": "TiH3F + BH3 → TiH4 + BH2F", "note": "Its own record has doubts.", "ωB97M-V": 93.4, "PW6B95-D3(BJ)": 92.3, "PBE0-D3(BJ)": 96.2, "r²SCAN-D4": 104.4}, {"member": "TiH3F + H2 → TiH4 + HF", "ωB97M-V": 231.9, "PW6B95-D3(BJ)": 235.6, "PBE0-D3(BJ)": 231.5, "r²SCAN-D4": 250.5}, {"member": "TiH3F + SiH4 → TiH4 + SiH3F", "ωB97M-V": 119.1, "PW6B95-D3(BJ)": 122.7, "PBE0-D3(BJ)": 127.8, "r²SCAN-D4": 132.7}], "agreement": {"margin": 4.0, "all methods": {"on_each_member's_sign": {"agree": 4, "disagree": 0}, "on_each_pair's_order": {"agree": 6, "disagree": 0}}, "PW6B95-D3(BJ) against ωB97M-V": {"on_each_member's_sign": {"agree": 4, "disagree": 0}, "on_each_pair's_order": {"agree": 6, "disagree": 0}, "mean_difference": 2.17, "mean_absolute_difference_as_percent_of_the_mean_size": 2.2, "mean_absolute_difference_in_changes_between_members_as_percent_of_their_mean_size": 2.8}, "PBE0-D3(BJ) against ωB97M-V": {"on_each_member's_sign": {"agree": 4, "disagree": 0}, "on_each_pair's_order": {"agree": 6, "disagree": 0}, "mean_difference": 4.57, "mean_absolute_difference_as_percent_of_the_mean_size": 3.8, "mean_absolute_difference_in_changes_between_members_as_percent_of_their_mean_size": 5.7}, "r²SCAN-D4 against ωB97M-V": {"on_each_member's_sign": {"agree": 4, "disagree": 0}, "on_each_pair's_order": {"agree": 6, "disagree": 0}, "mean_difference": 13.4, "mean_absolute_difference_as_percent_of_the_mean_size": 10.7, "mean_absolute_difference_in_changes_between_members_as_percent_of_their_mean_size": 4.9}}}]}